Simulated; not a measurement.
{"material": "Pmn2₁ Cu₂HgSiSe₄(110) on P4₂/nmc ZrO₂(101)", "family": "junctions of semiconductors and insulators", "design": {"substrate": "ZrO2 P4_2/nmc", "film": "Cu2HgSiSe4", "fit": 1}, "method": "One abrupt interface between two stoichiometric slabs in vacuum, at 0 K, with the film strained to the substrate. Indices are on the axes of each space group's standard setting. Each crystal was relaxed beforehand in r²SCAN+rVV10 in VASP. The learned potential PET-MAD ranked its faces and endings, and with D3 chose the arrangement, and but for magnetic metals and some other magnets set the film's thinning and inner displacements and each slab's far face, which DFT holds as they are. r²SCAN+rVV10 in our DFT code (PAW, 480 eV, dipole correction) relaxed up to 6 Å on each side of the interface, and the same atoms of each slab alone, for up to three pairs of endings. The values are those of the pair with the highest work of separation less the cost of its two cuts, which is the potential's less what the bare slabs gain in DFT. Band edges are those of the unstrained bulk crystals in HSE06, plus any spin–orbit shift from r²SCAN in VASP, lined up by the atoms' potentials in each slab's middle, and followed to the interface along any field there.", "check_against_measurements": {"summary": "The valence offsets were compared with published measurements on 103 pairs, whatever face was measured, and the conduction offsets on 40, many of them derived from measured gaps. They were 0.91 and 0.93 eV off (root mean square). Half of the valence offsets were within 0.38 eV, but 19 missed by over 1 eV, and the worst by 3.9 eV. Sorted afterwards, those with a face that is said to be made neutral by a partly filled plane, or with a warning of a field, did no better than predicting no change, and those with a gap of over 6 eV were about 1.2 eV off. The work and the dipole are unchecked. About a fifth of the library was added after this comparison: most of its magnets, ordered alloys and semimetals, every crystal of over 24 atoms, and those with Pr, Nd or a noble gas.", "properties": {"valence offset": {"bar": "missed, with a mean error in a change of 0.92 eV, against a bar of 0.35 and 1.76 for predicting no change", "least_change_taken_as_resolved": "0.95 eV"}, "conduction offset": {"bar": "missed, with a mean error in a change of 0.70 eV, against a bar of 0.35 and 1.42 for predicting no change", "least_change_taken_as_resolved": "0.95 eV"}}}, "warnings": ["Spin–orbit coupling may close or invert Cu₂HgSiSe₄'s gap, which these edges don't allow for, so they may be out by a few tenths of an eV.", "Nothing tests how far the two crystals would react in time, or whether this interface could be grown. Other faces, endings or oxygen contents can give very different values."], "substrate": {"formula": "ZrO2", "space_group": "P4_2/nmc", "lattice_lengths_A": [3.596, 3.596, 5.201], "face": "(101)", "cells_in_the_ending": 1, "outer_planes_before_relaxing": "O₂, Zr₂ at 0.9 Å, O₂ at 1.6 Å, O₂ at 3.1 Å", "on_the_relaxed_bare_face": "each element's outermost atom lies at a depth of 0.0 Å for O and 0.8 Å for Zr", "hse06_gap_eV": 5.69, "r2scan_rvv10_gap_without_spin_orbit_coupling_eV": 4.58, "spin_orbit_coupling_included": true, "bare_ionisation_energy_eV": 8.26, "bare_electron_affinity_eV": 2.57}, "film": {"formula": "Cu2HgSiSe4", "space_group": "Pmn2_1", "lattice_lengths_A": [8.003, 6.772, 6.574], "face": "(110)", "cells_in_the_ending": 1, "outer_planes_before_relaxing": "HgSe, CuSe at 0.4 Å, CuSe at 1.3 Å, SiSe at 1.8 Å", "on_the_relaxed_bare_face": "each element's outermost atom lies at a depth of 0.0 Å for Se, 0.7 Å for Hg, 1.1 Å for Cu and 1.7 Å for Si", "note": "The lattice lengths are the unstrained crystal's, and the bare levels the strained film's.", "hse06_gap_eV": 1.04, "r2scan_rvv10_gap_without_spin_orbit_coupling_eV": 0.31, "spin_orbit_coupling_included": true, "bare_ionisation_energy_eV": 5.39, "bare_electron_affinity_eV": 4.35}, "fit": "1 cell of Cu₂HgSiSe₄(110) on 3 of ZrO₂(101), with [001] along [10-1], in 68.2 Å² and 206 atoms; the film is strained by +2.9% and −3.8% in the plane and +0.2% along its normal", "values": {"valence_offset_eV": 2.9, "conduction_offset_eV": -1.75, "work_of_separation_J_per_m2": 0.37, "shortest_distance_across_A": 1.99, "interface_dipole_eV": 0.03, "alignment": "straddling (type I), with the lower conduction edge in Cu₂HgSiSe₄ and the higher valence edge in Cu₂HgSiSe₄"}, "standard_errors": {}, "definitions": {"valence_offset_eV": "The film's valence edge less the substrate's.", "conduction_offset_eV": "The film's conduction edge less the substrate's.", "work_of_separation_J_per_m2": "The energy to part the interface into two relaxed slabs, with the film still strained.", "shortest_distance_across_A": "The shortest distance between an atom of the substrate and one of the film.", "interface_dipole_eV": "How far joining raises the film's levels against the substrate's, from where a common vacuum level puts them."}, "search": ["the learned potential PET-MAD, with D3's dispersion, relaxed 32 placings, and has a work of separation of 0.40 J/m² for this one", "ZrO₂ ends, before relaxing and in one cell of its face, in O₂, Zr₂ at 0.9 Å, O₂ at 1.6 Å, O₂ at 3.1 Å", "Cu₂HgSiSe₄ ends, before relaxing and in one cell of its face, in HgSe, CuSe at 0.4 Å, CuSe at 1.3 Å, SiSe at 1.8 Å"], "other_endings": [], "bonding": "shortest distance across 1.99 Å (Cu–O, the film's atom first); contacts within 1.17 times their covalent radii and 0.7 Å of both atoms' shortest: Cu–O 1.5 per nm² at 1.99 Å, Se–Zr 1.5 per nm² at 2.89 Å", "structure": {"cell_A": [[0.0, 6.323, 0.0], [-10.788, 0.0, 0.0], [0.0, 0.0, 60.48]], "symbols": "O O Zr Zr O O O O Zr Zr O O O O Zr Zr O O O O Zr Zr O O O O Zr Zr O O O O Zr Zr O O O O Zr Zr O O O O Zr Zr O O O O Zr Zr O O O O Zr Zr O O O O Zr Zr O O O O Zr Zr O O O O Zr Zr O O O O Zr Zr O O O O Zr Zr O O O O Zr Zr O O O O Zr Zr O O O O Zr Zr O O O O Zr Zr O O O O Zr Zr O O O O Zr Zr O O Hg Se Cu Se Cu Se Si Se Se Si Se Cu Se Cu Se Hg Hg Se Cu Se Cu Se Si Se Se Si Se Cu Se Cu Se Hg Hg Se Cu Se Cu Se Si Se Se Si Se Cu Se Cu Se Hg Hg Se Cu Se Cu Se Si Se Se Si Se Cu Se Cu Se Hg Hg Se Cu Se Cu Se Si Se Se Si Se Cu Se Cu Se Hg", "substrate_atoms": 126, "positions_from_the_learned_potential_A": [[-5.41, 5.76, 7.22], [-7.19, 2.26, 7.44], [-7.17, 4.58, 8.17], [-5.4, 1.31, 8.05], [-5.39, 3.7, 8.74], [-7.2, 0.11, 9.0], [-5.4, 1.54, 10.13], [-7.19, 4.3, 10.4], [-7.19, 0.29, 11.05], [-5.39, 3.41, 10.99], [-5.39, 5.74, 11.62], [-7.19, 2.17, 11.9], [-5.39, 3.61, 13.08], [-7.19, 0.02, 13.38], [-7.19, 2.33, 13.97], [-5.39, 5.49, 13.97], [-5.39, 1.47, 14.56], [-7.19, 4.21, 14.86], [-5.39, 5.66, 16.04], [-7.19, 2.07, 16.34], [-7.19, 4.37, 16.93], [-5.39, 1.21, 16.93], [-5.39, 3.52, 17.52], [-7.19, 6.25, 17.82], [-5.39, 1.38, 19.0], [-7.19, 4.11, 19.29], [-7.19, 0.09, 19.89], [-5.39, 3.26, 19.89], [-5.39, 5.56, 20.48], [-7.19, 1.97, 20.77], [-5.39, 3.42, 21.96], [-7.19, 6.17, 22.28], [-7.15, 2.11, 22.84], [-5.4, 5.3, 22.88], [-5.35, 1.3, 23.48], [-7.16, 3.97, 23.73], [-5.61, 5.56, 24.97], [-7.11, 1.85, 25.33], [-7.25, 4.19, 25.77], [-5.23, 1.08, 25.79], [-5.35, 3.42, 26.5], [-7.71, 6.0, 26.85], [-1.82, 5.76, 7.22], [-3.59, 2.26, 7.44], [-3.58, 4.58, 8.17], [-1.8, 1.31, 8.05], [-1.79, 3.7, 8.74], [-3.6, 0.11, 9.0], [-1.8, 1.54, 10.13], [-3.59, 4.3, 10.4], [-3.59, 0.29, 11.05], [-1.8, 3.41, 10.99], [-1.8, 5.74, 11.62], [-3.6, 2.17, 11.9], [-1.8, 3.61, 13.08], [-3.6, 0.02, 13.38], [-3.6, 2.33, 13.97], [-1.8, 5.49, 13.97], [-1.8, 1.47, 14.56], [-3.6, 4.21, 14.86], [-1.8, 5.66, 16.04], [-3.6, 2.07, 16.34], [-3.6, 4.37, 16.93], [-1.8, 1.21, 16.93], [-1.8, 3.52, 17.52], [-3.6, 6.25, 17.82], [-1.8, 1.38, 19.0], [-3.6, 4.11, 19.29], [-3.6, 0.09, 19.89], [-1.8, 3.26, 19.89], [-1.8, 5.56, 20.48], [-3.6, 1.97, 20.77], [-1.85, 3.42, 21.97], [-3.61, 6.17, 22.24], [-3.59, 2.19, 22.84], [-1.8, 5.32, 22.77], [-1.82, 1.26, 23.44], [-3.69, 4.08, 23.76], [-1.76, 5.43, 24.82], [-3.54, 1.97, 25.18], [-3.52, 4.23, 25.82], [-1.74, 0.94, 25.71], [-1.76, 3.38, 26.49], [-3.51, 6.13, 26.55], [-9.01, 5.76, 7.22], [-10.79, 2.26, 7.44], [-10.77, 4.58, 8.17], [-8.99, 1.31, 8.05], [-8.98, 3.7, 8.74], [-0.01, 0.11, 9.0], [-8.99, 1.54, 10.13], [-10.78, 4.3, 10.4], [-10.79, 0.29, 11.05], [-8.99, 3.41, 10.99], [-8.99, 5.74, 11.62], [-0.0, 2.17, 11.9], [-8.99, 3.61, 13.08], [0.0, 0.02, 13.38], [0.0, 2.33, 13.97], [-8.99, 5.49, 13.97], [-8.99, 1.47, 14.56], [0.0, 4.21, 14.86], [-8.99, 5.66, 16.04], [0.0, 2.07, 16.34], [0.0, 4.37, 16.93], [-8.99, 1.21, 16.93], [-8.99, 3.52, 17.52], [0.0, 6.25, 17.82], [-8.99, 1.38, 19.0], [0.0, 4.11, 19.29], [0.0, 0.09, 19.89], [-8.99, 3.26, 19.89], [-8.99, 5.56, 20.48], [0.0, 1.97, 20.77], [-8.97, 3.39, 21.96], [-10.77, 6.19, 22.25], [-10.77, 2.14, 22.86], [-9.0, 5.26, 22.79], [-8.95, 1.32, 23.52], [-0.01, 4.03, 23.67], [-8.98, 5.43, 24.8], [-0.05, 1.88, 25.1], [-0.01, 4.24, 25.74], [-8.99, 0.99, 25.71], [-9.05, 3.23, 26.27], [-0.02, 6.14, 26.59], [-10.51, 6.18, 52.56], [-0.15, 3.71, 53.26], [-8.94, 3.12, 52.19], [-8.19, 0.96, 52.81], [-3.91, 6.02, 51.34], [-3.69, 3.92, 52.25], [-1.64, 3.24, 51.58], [-1.85, 0.95, 51.48], [-7.31, 4.22, 50.95], [-7.57, 0.15, 50.77], [-5.5, 1.07, 50.41], [-5.07, 3.5, 50.39], [-0.89, 4.04, 49.54], [-0.61, 0.1, 49.62], [-9.1, 0.64, 49.12], [-9.09, 3.29, 49.15], [-4.5, 0.11, 48.09], [-4.53, 3.79, 48.08], [-2.21, 3.25, 47.71], [-1.94, 0.89, 47.69], [-8.27, 0.1, 46.94], [-8.14, 4.06, 46.69], [-6.0, 3.26, 46.4], [-6.18, 0.99, 46.24], [-1.1, 4.15, 45.81], [-1.25, 0.1, 45.66], [-9.91, 0.89, 45.35], [-9.79, 3.25, 45.11], [-5.33, 4.05, 44.35], [-5.06, 0.09, 44.34], [-2.74, 0.62, 43.98], [-2.77, 3.26, 43.94], [-9.0, 0.11, 42.92], [-9.03, 3.79, 42.9], [-6.71, 3.25, 42.53], [-6.44, 0.89, 42.52], [-1.99, 0.1, 41.77], [-1.85, 4.06, 41.51], [-10.51, 3.26, 41.22], [-10.69, 0.99, 41.06], [-5.6, 4.15, 40.63], [-5.76, 0.1, 40.48], [-3.62, 0.89, 40.17], [-3.5, 3.25, 39.93], [-9.83, 4.05, 39.17], [-9.56, 0.09, 39.16], [-7.24, 0.62, 38.8], [-7.27, 3.26, 38.76], [-2.72, 0.11, 37.74], [-2.74, 3.79, 37.72], [-0.42, 3.25, 37.35], [-0.15, 0.89, 37.34], [-6.49, 0.1, 36.59], [-6.36, 4.06, 36.33], [-4.22, 3.26, 36.04], [-4.4, 0.99, 35.88], [-10.1, 4.15, 35.45], [-10.26, 0.1, 35.3], [-8.13, 0.89, 34.99], [-8.0, 3.25, 34.75], [-3.54, 4.05, 34.0], [-3.28, 0.09, 33.98], [-0.95, 0.6, 33.6], [-1.07, 3.2, 33.75], [-7.14, 0.08, 32.52], [-7.17, 3.75, 32.6], [-4.84, 3.29, 32.01], [-4.57, 0.91, 32.14], [-0.32, 0.25, 31.26], [-0.07, 4.13, 31.42], [-8.79, 3.21, 31.05], [-8.89, 0.94, 30.7], [-3.66, 4.21, 30.11], [-3.83, 0.2, 30.07], [-1.75, 0.8, 29.41], [-1.63, 2.94, 30.22], [-8.36, 4.05, 29.03], [-7.93, 0.09, 28.73], [-5.54, 0.79, 28.67], [-5.9, 3.39, 29.13]], "relaxed_positions_A": [[-5.41, 5.76, 7.22], [-7.19, 2.26, 7.44], [-7.17, 4.58, 8.17], [-5.4, 1.31, 8.05], [-5.39, 3.7, 8.74], [-7.2, 0.11, 9.0], [-5.4, 1.54, 10.13], [-7.19, 4.3, 10.4], [-7.19, 0.29, 11.05], [-5.39, 3.41, 10.99], [-5.39, 5.74, 11.62], [-7.19, 2.17, 11.9], [-5.39, 3.61, 13.08], [-7.19, 0.02, 13.38], [-7.19, 2.33, 13.97], [-5.39, 5.49, 13.97], [-5.39, 1.47, 14.56], [-7.19, 4.21, 14.86], [-5.39, 5.66, 16.04], [-7.19, 2.07, 16.34], [-7.19, 4.37, 16.93], [-5.39, 1.21, 16.93], [-5.39, 3.52, 17.52], [-7.19, 6.25, 17.82], [-5.39, 1.38, 19.0], [-7.19, 4.11, 19.29], [-7.19, 0.09, 19.89], [-5.39, 3.26, 19.89], [-5.39, 5.56, 20.48], [-7.19, 1.97, 20.77], [-5.39, 3.43, 21.96], [-7.19, 6.17, 22.26], [-7.15, 2.12, 22.86], [-5.39, 5.31, 22.89], [-5.35, 1.28, 23.45], [-7.17, 3.99, 23.73], [-5.58, 5.56, 24.97], [-7.11, 1.84, 25.27], [-7.25, 4.21, 25.78], [-5.22, 1.09, 25.8], [-5.36, 3.4, 26.47], [-7.68, 6.01, 26.82], [-1.82, 5.76, 7.22], [-3.59, 2.26, 7.44], [-3.58, 4.58, 8.17], [-1.8, 1.31, 8.05], [-1.79, 3.7, 8.74], [-3.6, 0.11, 9.0], [-1.8, 1.54, 10.13], [-3.59, 4.3, 10.4], [-3.59, 0.29, 11.05], [-1.8, 3.41, 10.99], [-1.8, 5.74, 11.62], [-3.6, 2.17, 11.9], [-1.8, 3.61, 13.08], [-3.6, 0.02, 13.38], [-3.6, 2.33, 13.97], [-1.8, 5.49, 13.97], [-1.8, 1.47, 14.56], [-3.6, 4.21, 14.86], [-1.8, 5.66, 16.04], [-3.6, 2.07, 16.34], [-3.6, 4.37, 16.93], [-1.8, 1.21, 16.93], [-1.8, 3.52, 17.52], [-3.6, 6.25, 17.82], [-1.8, 1.38, 19.0], [-3.6, 4.11, 19.29], [-3.6, 0.09, 19.89], [-1.8, 3.26, 19.89], [-1.8, 5.56, 20.48], [-3.6, 1.97, 20.77], [-1.85, 3.42, 21.97], [-3.6, 6.16, 22.23], [-3.59, 2.19, 22.84], [-1.8, 5.32, 22.79], [-1.82, 1.26, 23.43], [-3.68, 4.09, 23.76], [-1.76, 5.43, 24.84], [-3.54, 1.96, 25.16], [-3.53, 4.24, 25.82], [-1.73, 0.95, 25.74], [-1.77, 3.36, 26.47], [-3.5, 6.14, 26.55], [-9.01, 5.76, 7.22], [-10.79, 2.26, 7.44], [-10.77, 4.58, 8.17], [-8.99, 1.31, 8.05], [-8.98, 3.7, 8.74], [-0.01, 0.11, 9.0], [-8.99, 1.54, 10.13], [-10.78, 4.3, 10.4], [-10.79, 0.29, 11.05], [-8.99, 3.41, 10.99], [-8.99, 5.74, 11.62], [-0.0, 2.17, 11.9], [-8.99, 3.61, 13.08], [0.0, 0.02, 13.38], [0.0, 2.33, 13.97], [-8.99, 5.49, 13.97], [-8.99, 1.47, 14.56], [0.0, 4.21, 14.86], [-8.99, 5.66, 16.04], [0.0, 2.07, 16.34], [0.0, 4.37, 16.93], [-8.99, 1.21, 16.93], [-8.99, 3.52, 17.52], [0.0, 6.25, 17.82], [-8.99, 1.38, 19.0], [0.0, 4.11, 19.29], [0.0, 0.09, 19.89], [-8.99, 3.26, 19.89], [-8.99, 5.56, 20.48], [0.0, 1.97, 20.77], [-8.98, 3.4, 21.95], [-10.77, 6.18, 22.24], [-10.77, 2.14, 22.87], [-8.99, 5.27, 22.79], [-8.96, 1.31, 23.49], [-0.01, 4.03, 23.67], [-9.0, 5.43, 24.81], [-0.04, 1.88, 25.09], [-0.01, 4.25, 25.74], [-8.98, 0.99, 25.72], [-9.04, 3.24, 26.27], [-0.02, 6.14, 26.6], [-10.53, 6.19, 52.57], [-0.17, 3.72, 53.27], [-8.96, 3.13, 52.21], [-8.21, 0.97, 52.82], [-3.92, 6.03, 51.36], [-3.7, 3.93, 52.27], [-1.65, 3.25, 51.6], [-1.87, 0.96, 51.49], [-7.33, 4.23, 50.96], [-7.58, 0.16, 50.79], [-5.52, 1.08, 50.42], [-5.08, 3.51, 50.41], [-0.9, 4.05, 49.56], [-0.62, 0.11, 49.63], [-9.11, 0.65, 49.13], [-9.11, 3.3, 49.17], [-4.52, 0.12, 48.11], [-4.54, 3.8, 48.09], [-2.22, 3.26, 47.72], [-1.95, 0.9, 47.71], [-8.28, 0.11, 46.96], [-8.15, 4.07, 46.71], [-6.02, 3.27, 46.41], [-6.2, 1.0, 46.25], [-1.11, 4.16, 45.82], [-1.27, 0.11, 45.67], [-9.92, 0.9, 45.36], [-9.8, 3.26, 45.12], [-5.34, 4.06, 44.37], [-5.08, 0.1, 44.35], [-2.76, 0.63, 43.99], [-2.79, 3.27, 43.95], [-9.02, 0.12, 42.93], [-9.04, 3.8, 42.92], [-6.72, 3.26, 42.54], [-6.45, 0.9, 42.53], [-2.0, 0.11, 41.78], [-1.87, 4.07, 41.53], [-10.52, 3.27, 41.23], [-10.7, 1.0, 41.07], [-5.61, 4.16, 40.64], [-5.77, 0.11, 40.49], [-3.64, 0.9, 40.19], [-3.51, 3.26, 39.95], [-9.84, 4.06, 39.19], [-9.58, 0.1, 39.18], [-7.26, 0.63, 38.81], [-7.29, 3.27, 38.77], [-2.73, 0.12, 37.75], [-2.76, 3.8, 37.74], [-0.44, 3.26, 37.36], [-0.17, 0.9, 37.35], [-6.5, 0.11, 36.6], [-6.37, 4.07, 36.35], [-4.23, 3.27, 36.05], [-4.41, 1.0, 35.89], [-10.11, 4.16, 35.46], [-10.27, 0.11, 35.31], [-8.14, 0.9, 35.01], [-8.02, 3.26, 34.77], [-3.56, 4.06, 34.01], [-3.29, 0.1, 34.0], [-0.97, 0.61, 33.61], [-1.08, 3.21, 33.75], [-7.17, 0.11, 32.55], [-7.16, 3.76, 32.62], [-4.83, 3.3, 32.04], [-4.58, 0.92, 32.15], [-0.3, 0.26, 31.3], [-0.07, 4.15, 31.43], [-8.79, 3.22, 31.08], [-8.89, 0.96, 30.7], [-3.65, 4.22, 30.14], [-3.82, 0.21, 30.08], [-1.73, 0.8, 29.45], [-1.64, 2.94, 30.25], [-8.36, 4.06, 29.04], [-7.87, 0.06, 28.76], [-5.52, 0.8, 28.67], [-5.9, 3.39, 29.21]], "largest_force_eV_per_A": 0.014}, "run_times": ["structure search with the learned potential PET-MAD and D3 (206 atoms): 638 s on 16 vCPUs (AMD EPYC).", "r²SCAN+rVV10 potentials and edges of a bulk crystal in our DFT code, 2 runs (6 to 16 atoms): 4 to 11 s each on 16 vCPUs (AMD EPYC).", "HSE06 band edges of a bulk crystal in our DFT code, 2 runs (6 to 16 atoms): 6 to 12 s each on 16 vCPUs (AMD EPYC).", "r²SCAN+rVV10 relaxation of a slab in our DFT code, 3 runs (80 to 206 atoms): 116 to 1,727 s each on 16 vCPUs (AMD EPYC).", "r²SCAN+rVV10 single point of a slab in our DFT code, 3 runs (80 to 206 atoms): 51 to 410 s each on 16 vCPUs (AMD EPYC)."]}